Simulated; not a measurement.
{"material": "I4/mmm Pt₂Si(112) on P4mm BaTiO₃(110)", "family": "metals on semiconductors and insulators", "design": {"substrate": "BaTiO3", "film": "Pt2Si", "fit": 1}, "method": "One abrupt interface between two stoichiometric slabs in vacuum, at 0 K, with the film strained to the substrate. Indices are on the axes of each space group's standard setting. Each crystal was relaxed beforehand in r²SCAN+rVV10 in VASP. The learned potential PET-MAD ranked its faces and endings, and with D3 chose the arrangement, and but for magnetic metals and some other magnets set the film's thinning and inner displacements and each slab's far face, which DFT holds as they are. r²SCAN+rVV10 in our DFT code (PAW, 480 eV, dipole correction) relaxed up to 6 Å on each side of the interface, and the same atoms of each slab alone, for up to three pairs of endings. The values are those of the pair with the highest work of separation less the cost of its two cuts, which is the potential's less what the bare slabs gain in DFT. Band edges are those of the unstrained bulk crystals in HSE06, plus any spin–orbit shift from r²SCAN in VASP, lined up by the atoms' potentials in each slab's middle, and followed to the interface along any field there.", "check_against_measurements": {"summary": "The barriers were compared with published measurements on 249 pairs, whatever face was measured and with a pair's two barriers related by its measured gap, and were 0.45 eV off for electrons and 0.53 for holes (root mean square), with the largest misses on wide gaps. Their differences between two substrates under one metal beat predicting none, though for electrons only narrowly without the gaps of over 5 eV, but those between two metals on one substrate didn't: they were 0.44 eV off against 0.38, though 70% of those measured at 0.2 eV or more had the right sign. The works were compared with those of 62 pairs, mostly from liquid drops on ceramics or glass and then raised by 28% (the median by which the solid metals' calculated surface energies exceed their liquids' measured surface tensions), and were 0.76 J/m² too high on average, most of all on nitrides, SiC and diamond, and their differences were worse than predicting none (1.04 against 0.54 J/m²). The dipole is unchecked. Where two metals' barriers were calculated to differ by 0.65 eV or more, the measured difference was typically a third of that, so a ranking of metals is the calculation's, and may not hold in real contacts. The 25 electron barriers that were calculated at 0.6 eV or less, with 1.5 eV or more for holes, were 0.5 eV too low on average. About a fifth of the library was added after this comparison: most of its magnets, ordered alloys and semimetals, every crystal of over 24 atoms, and those with Pr, Nd or a noble gas. Eleven electron barriers with those metals, seven of them Cr's, were then 0.77 eV off, or 0.43 without Cr on BN, which was 2.2 eV too low. Three more were stopped unfinished.", "properties": {"electron barrier": {"bar": "missed, with an error in a change of substrate of 0.63 eV, against a bar of 0.40 and 1.31 for predicting no change", "least_change_taken_as_resolved": "0.65 eV"}, "hole barrier": {"bar": "missed, with an error in a change of substrate of 0.80 eV, against a bar of 0.40 and 1.71 for predicting no change", "least_change_taken_as_resolved": "0.8 eV"}}, "failed": {"a barrier's change between two metals on one substrate": "an error of 0.44 eV, against a bar of 0.40 and 0.38 for predicting no change", "work of separation": "an error in a change of 1.04 J/m², against a bar of 0.45 and 0.54 for predicting no change"}}, "known_limit": "Against measurements of liquid metals on crystals with a gap, this method's works of separation did worse than predicting no change. They are those of ideal, clean faces, and can be many times the measured ones, above all on diamond, SiC and nitrides.", "warnings": ["Nothing tests how far the two crystals would react in time, or whether this interface could be grown. Other faces, endings or oxygen contents can give very different values."], "caution": "Some of these results are doubtful; see the notes after them.", "substrate": {"formula": "BaTiO3", "space_group": "P4mm", "lattice_lengths_A": [3.976, 3.976, 4.038], "face": "(110)", "cells_in_the_ending": 1, "outer_planes_before_relaxing": "O, BaTiO at 1.4 Å, O₂ at 2.8 Å (the cut goes through a plane of O₂, and leaves it partly filled, with O)", "on_the_relaxed_bare_face": "each element's outermost atom lies at a depth of 0.0 Å for O, 1.0 Å for Ba and 1.2 Å for Ti", "hse06_gap_eV": 3.28, "r2scan_rvv10_gap_without_spin_orbit_coupling_eV": 2.21, "spin_orbit_coupling_included": true, "bare_ionisation_energy_eV": 6.9, "bare_electron_affinity_eV": 3.62}, "film": {"formula": "Pt2Si", "space_group": "I4/mmm", "lattice_lengths_A": [3.938, 3.938, 5.954], "face": "(112)", "cells_in_the_ending": 1, "outer_planes_before_relaxing": "Pt₂Si, Pt₂Si at 2.0 Å", "on_the_relaxed_bare_face": "each element's outermost atom lies at a depth of 0.0 Å for Si and 0.1 Å for Pt", "note": "The lattice lengths are the unstrained crystal's, and the bare levels the strained film's.", "bare_work_function_eV": 5.32}, "fit": "1 cell of Pt₂Si(112) on 1 of BaTiO₃(110), with [11-1] along [001], in 22.7 Å² and 53 atoms; the film is strained by +1.0% and −0.9% in the plane and +0.2% along its normal", "values": {"electron_barrier_eV": 0.02, "hole_barrier_eV": 3.27, "work_of_separation_J_per_m2": 1.29, "shortest_distance_across_A": 1.71, "interface_dipole_eV": 1.68}, "standard_errors": {"electron_barrier_eV": 0.2, "hole_barrier_eV": 0.2, "interface_dipole_eV": 0.2}, "definitions": {"electron_barrier_eV": "The substrate's conduction edge less the Fermi level.", "hole_barrier_eV": "The Fermi level less the substrate's valence edge.", "work_of_separation_J_per_m2": "The energy to part the interface into two relaxed slabs, with the film still strained.", "shortest_distance_across_A": "The shortest distance between an atom of the substrate and one of the film.", "interface_dipole_eV": "How far joining raises the film's levels against the substrate's, from where a common vacuum level puts them.", "standard_errors": "Rough allowances for tied endings, a field in a slab, charge in r²SCAN's bands or a semimetal's gap on the k-mesh. They aren't statistical, and leave out the method's own error."}, "search": ["the learned potential PET-MAD, with D3's dispersion, relaxed 32 placings, and has a work of separation of 1.50 J/m² for this one", "BaTiO₃ ends, before relaxing and in one cell of its face, in O, BaTiO at 1.4 Å, O₂ at 2.8 Å (the cut goes through a plane of O₂, and leaves it partly filled, with O)", "Pt₂Si ends, before relaxing and in one cell of its face, in Pt₂Si, Pt₂Si at 2.0 Å"], "other_endings": [], "bonding": "shortest distance across 1.71 Å (Si–O, the film's atom first); contacts within 1.17 times their covalent radii and 0.7 Å of both atoms' shortest: Si–O 4.4 per nm² at 1.71 Å, Pt–Ba 8.8 per nm² at 3.30–3.89 Å", "structure": {"cell_A": [[4.038, 0.0, 0.0], [0.0, 5.623, 0.0], [0.0, 0.0, 44.8]], "symbols": "O Ba Ti O O O Ba Ti O O O Ba Ti O O O Ba Ti O O O Ba Ti O O O Ba Ti O O O Ba Ti O O Pt Pt Si Pt Pt Si Pt Pt Si Pt Pt Si Pt Pt Si Pt Pt Si", "substrate_atoms": 35, "positions_from_the_learned_potential_A": [[1.97, 1.4, 6.67], [4.04, 5.62, 7.69], [2.06, 2.59, 7.93], [3.96, 2.93, 7.85], [1.96, 4.35, 9.18], [1.98, 1.46, 9.34], [0.02, 2.79, 10.69], [2.1, 5.54, 10.65], [3.95, 5.61, 10.64], [1.97, 1.41, 12.07], [1.97, 4.22, 12.07], [0.01, 0.0, 13.48], [2.09, 2.81, 13.48], [3.95, 2.81, 13.48], [1.97, 4.22, 14.88], [1.97, 1.41, 14.88], [0.01, 2.81, 16.29], [2.09, 0.0, 16.29], [3.95, 0.0, 16.29], [1.97, 1.41, 17.69], [1.97, 4.22, 17.69], [0.01, 0.0, 19.1], [2.09, 2.81, 19.1], [3.95, 2.81, 19.1], [1.98, 4.23, 20.58], [1.97, 1.41, 20.54], [0.02, 2.83, 21.87], [2.1, 5.61, 21.91], [3.93, 0.02, 21.96], [1.97, 1.49, 23.3], [1.93, 4.38, 23.49], [4.01, 0.04, 25.07], [2.09, 2.78, 24.53], [3.93, 2.94, 24.66], [1.93, 1.64, 26.02], [1.98, 0.24, 38.02], [1.98, 3.12, 38.02], [4.0, 4.49, 38.13], [3.99, 3.08, 36.06], [3.99, 0.28, 36.05], [1.97, 1.68, 36.13], [1.95, 0.28, 34.07], [1.95, 3.08, 34.07], [3.97, 4.49, 34.07], [3.96, 3.09, 32.06], [3.97, 0.28, 32.09], [1.95, 1.68, 32.04], [1.94, 0.25, 30.12], [1.94, 3.07, 30.04], [3.96, 4.5, 30.03], [3.96, 3.28, 28.04], [3.96, 0.56, 28.29], [1.94, 1.81, 27.71]], "relaxed_positions_A": [[1.97, 1.4, 6.67], [4.04, 5.62, 7.69], [2.06, 2.59, 7.93], [3.96, 2.93, 7.85], [1.96, 4.35, 9.18], [1.98, 1.46, 9.34], [0.02, 2.79, 10.69], [2.1, 5.54, 10.65], [3.95, 5.61, 10.64], [1.97, 1.41, 12.07], [1.97, 4.22, 12.07], [0.01, 0.0, 13.48], [2.09, 2.81, 13.48], [3.95, 2.81, 13.48], [1.97, 4.22, 14.88], [1.97, 1.41, 14.88], [0.01, 2.81, 16.29], [2.09, 0.0, 16.29], [3.95, 0.0, 16.29], [1.97, 1.41, 17.69], [1.97, 4.22, 17.69], [0.01, 0.0, 19.1], [2.09, 2.81, 19.1], [3.95, 2.81, 19.1], [1.98, 4.22, 20.57], [1.97, 1.41, 20.53], [0.02, 2.83, 21.87], [2.1, 5.61, 21.9], [3.94, 0.02, 21.95], [1.97, 1.5, 23.28], [1.93, 4.39, 23.48], [4.01, 0.05, 25.05], [2.09, 2.77, 24.53], [3.93, 2.94, 24.65], [1.93, 1.61, 26.0], [1.96, 0.26, 38.05], [1.96, 3.15, 38.05], [3.98, 4.52, 38.16], [3.97, 3.11, 36.09], [3.97, 0.31, 36.08], [1.95, 1.71, 36.17], [1.93, 0.3, 34.1], [1.93, 3.11, 34.1], [3.95, 4.52, 34.1], [3.95, 3.11, 32.08], [3.95, 0.3, 32.11], [1.93, 1.72, 32.06], [1.93, 0.29, 30.15], [1.93, 3.1, 30.06], [3.95, 4.52, 30.08], [3.95, 3.24, 28.09], [3.95, 0.56, 28.31], [1.93, 1.79, 27.7]], "largest_force_eV_per_A": 0.025}, "notes_on_the_results": {"warnings": ["BaTiO₃'s bare levels, and so the dipole, are those of its partly filled plane, and may be far from a real surface's. So may the line-up, where the crystals hardly bond.", "The Fermi level has reached r²SCAN's own conduction band, whose carriers hold it back, so the barriers are less sure. The edges are read just behind the relaxed atoms."]}, "run_times": ["structure search with the learned potential PET-MAD and D3 (53 atoms): 135 s on 16 vCPUs (AMD EPYC).", "r²SCAN+rVV10 potentials and edges of a bulk crystal in our DFT code (5 atoms): 7 s on 16 vCPUs (Intel Xeon).", "HSE06 band edges of a bulk crystal in our DFT code (5 atoms): 14 s on 16 vCPUs (Intel Xeon).", "r²SCAN+rVV10 relaxation of a slab in our DFT code, 3 runs (18 to 53 atoms): 83 to 364 s each on 16 vCPUs (Intel Xeon).", "r²SCAN+rVV10 single point of a slab in our DFT code, 3 runs (18 to 53 atoms): 15 to 130 s each on 16 vCPUs (Intel Xeon)."]}